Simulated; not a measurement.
{"series": "Adsorption of the compounds MCl3 on bare monoclinic HfO₂(-111), beyond DFT", "what_changes": "the central atom M", "about": "These values are gathered from the members' own records, and the series may have further members that aren't given here. A pair of members is compared in the methods that have both. The methods disagree on it if two put it in opposite orders, each by more than any stated margin, and it's otherwise too close to tell if one is within that margin. Signs are counted likewise. A percentage is null where the mean size is within the margin. Agreement between methods doesn't show that they're right.", "quantities": [{"quantity": "adsorption energy, in eV", "methods_and_checks": ["Plane-wave PAW DFT, with one adsorbate in a periodic slab's cell. A learned potential proposed the poses, r²SCAN+rVV10 relaxed the best, and the other functionals took its lowest structure, which they relaxed again on metals and left as it was elsewhere, so another form may be lower in them. Each value is for the lowest structure found in which the adsorbate stays whole, counted from the clean slab and the free adsorbate, and is negative for binding. A member that reacted in every start, or in effect in its lowest structure, is missing. Reactions weren't searched for and no barrier was calculated, so a member with no remark on a lower product may be only metastable too. Members can also differ in their cell, as each one's coverage shows, and unlike surfaces in their slab's thickness and in how fully they're ended. The methods beyond DFT are single points on r²SCAN+rVV10's structures. The RPA takes the whole slab and PBEsol's orbitals, and rSE adds renormalised single excitations. A CCSD(T)-corrected value is RPA+rSE's on the slab, or failing that r²SCAN+rVV10's, plus CCSD(T)'s difference from it on a capped cluster."], "members": [{"member": "BCl3", "note": "0.8 per nm²; B bonded to the surface's O at 1.37 Å; in r²SCAN+rVV10 its class is unchecked against measurements; in RPA+rSE its class is unchecked against measurements", "RPA+rSE": -2.82, "RPA": -2.72, "r²SCAN+rVV10": -2.95, "rev-vdW-DF2": -2.57, "RPBE-D3": -2.29, "HSE06-D3": -3.12, "ωB97M-V": -3.07}, {"member": "AlCl3", "note": "0.8 per nm²; Al bonded to the surface's O at 1.74 Å; counted from the monomer, though its vapour can be largely dimers; in r²SCAN+rVV10 its class is unchecked against measurements; in RPA+rSE its class is unchecked against measurements", "RPA+rSE": -3.49, "RPA": -3.37, "r²SCAN+rVV10": -3.6, "rev-vdW-DF2": -3.15, "RPBE-D3": -2.93, "HSE06-D3": -3.79, "ωB97M-V": -3.7}], "agreement": {"margin": 0.05, "all methods": {"on_each_member's_sign": {"agree": 2, "disagree": 0}, "on_each_pair's_order": {"agree": 1, "disagree": 0}}, "RPA against RPA+rSE": {"on_each_member's_sign": {"agree": 2, "disagree": 0}, "on_each_pair's_order": {"agree": 1, "disagree": 0}, "mean_difference": 0.11, "mean_absolute_difference_as_percent_of_the_mean_size": 3.5, "mean_absolute_difference_in_changes_between_members_as_percent_of_their_mean_size": 3.0}, "r²SCAN+rVV10 against RPA+rSE": {"on_each_member's_sign": {"agree": 2, "disagree": 0}, "on_each_pair's_order": {"agree": 1, "disagree": 0}, "mean_difference": -0.12, "mean_absolute_difference_as_percent_of_the_mean_size": 3.8, "mean_absolute_difference_in_changes_between_members_as_percent_of_their_mean_size": 3.0}, "rev-vdW-DF2 against RPA+rSE": {"on_each_member's_sign": {"agree": 2, "disagree": 0}, "on_each_pair's_order": {"agree": 1, "disagree": 0}, "mean_difference": 0.295, "mean_absolute_difference_as_percent_of_the_mean_size": 9.4, "mean_absolute_difference_in_changes_between_members_as_percent_of_their_mean_size": 13.4}, "RPBE-D3 against RPA+rSE": {"on_each_member's_sign": {"agree": 2, "disagree": 0}, "on_each_pair's_order": {"agree": 1, "disagree": 0}, "mean_difference": 0.545, "mean_absolute_difference_as_percent_of_the_mean_size": 17.3, "mean_absolute_difference_in_changes_between_members_as_percent_of_their_mean_size": 4.5}, "HSE06-D3 against RPA+rSE": {"on_each_member's_sign": {"agree": 2, "disagree": 0}, "on_each_pair's_order": {"agree": 1, "disagree": 0}, "mean_difference": -0.3, "mean_absolute_difference_as_percent_of_the_mean_size": 9.5, "mean_absolute_difference_in_changes_between_members_as_percent_of_their_mean_size": 0.0}, "ωB97M-V against RPA+rSE": {"on_each_member's_sign": {"agree": 2, "disagree": 0}, "on_each_pair's_order": {"agree": 1, "disagree": 0}, "mean_difference": -0.23, "mean_absolute_difference_as_percent_of_the_mean_size": 7.3, "mean_absolute_difference_in_changes_between_members_as_percent_of_their_mean_size": 6.0}}}]}